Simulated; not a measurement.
{"material": "Cmcm ZrSi₂(010) on Pm-3m BaZrO₃(100)", "family": "metals on semiconductors and insulators", "design": {"substrate": "BaZrO3", "film": "ZrSi2", "fit": 1}, "method": "One abrupt interface between two stoichiometric slabs in vacuum, at 0 K, with the film strained to the substrate. Indices are on the axes of each space group's standard setting. Each crystal was relaxed beforehand in r²SCAN+rVV10 in VASP. The learned potential PET-MAD ranked its faces and endings, and with D3 chose the arrangement, and but for magnetic metals and some other magnets set the film's thinning and inner displacements and each slab's far face, which DFT holds as they are. r²SCAN+rVV10 in our DFT code (PAW, 480 eV, dipole correction) relaxed up to 6 Å on each side of the interface, and the same atoms of each slab alone, for up to three pairs of endings. The values are those of the pair with the highest work of separation less the cost of its two cuts, which is the potential's less what the bare slabs gain in DFT. Band edges are those of the unstrained bulk crystals in HSE06, plus any spin–orbit shift from r²SCAN in VASP, lined up by the atoms' potentials in each slab's middle, and followed to the interface along any field there.", "check_against_measurements": {"summary": "The barriers were compared with published measurements on 249 pairs, whatever face was measured and with a pair's two barriers related by its measured gap, and were 0.45 eV off for electrons and 0.53 for holes (root mean square), with the largest misses on wide gaps. Their differences between two substrates under one metal beat predicting none, though for electrons only narrowly without the gaps of over 5 eV, but those between two metals on one substrate didn't: they were 0.44 eV off against 0.38, though 70% of those measured at 0.2 eV or more had the right sign. The works were compared with those of 62 pairs, mostly from liquid drops on ceramics or glass and then raised by 28% (the median by which the solid metals' calculated surface energies exceed their liquids' measured surface tensions), and were 0.76 J/m² too high on average, most of all on nitrides, SiC and diamond, and their differences were worse than predicting none (1.04 against 0.54 J/m²). The dipole is unchecked. Where two metals' barriers were calculated to differ by 0.65 eV or more, the measured difference was typically a third of that, so a ranking of metals is the calculation's, and may not hold in real contacts. The 25 electron barriers that were calculated at 0.6 eV or less, with 1.5 eV or more for holes, were 0.5 eV too low on average. About a fifth of the library was added after this comparison: most of its magnets, ordered alloys and semimetals, every crystal of over 24 atoms, and those with Pr, Nd or a noble gas. Eleven electron barriers with those metals, seven of them Cr's, were then 0.77 eV off, or 0.43 without Cr on BN, which was 2.2 eV too low. Three more were stopped unfinished.", "properties": {"electron barrier": {"bar": "missed, with an error in a change of substrate of 0.63 eV, against a bar of 0.40 and 1.31 for predicting no change", "least_change_taken_as_resolved": "0.65 eV"}, "hole barrier": {"bar": "missed, with an error in a change of substrate of 0.80 eV, against a bar of 0.40 and 1.71 for predicting no change", "least_change_taken_as_resolved": "0.8 eV"}}, "failed": {"a barrier's change between two metals on one substrate": "an error of 0.44 eV, against a bar of 0.40 and 0.38 for predicting no change", "work of separation": "an error in a change of 1.04 J/m², against a bar of 0.45 and 0.54 for predicting no change"}}, "known_limit": "Against measurements of liquid metals on crystals with a gap, this method's works of separation did worse than predicting no change. They are those of ideal, clean faces, and can be many times the measured ones, above all on diamond, SiC and nitrides.", "warnings": ["Nothing tests how far the two crystals would react in time, or whether this interface could be grown. Other faces, endings or oxygen contents can give very different values."], "substrate": {"formula": "BaZrO3", "space_group": "Pm-3m", "lattice_lengths_A": [4.195, 4.195, 4.195], "face": "(100)", "cells_in_the_ending": 1, "outer_planes_before_relaxing": "ZrO₂, BaO at 2.1 Å", "on_the_relaxed_bare_face": "each element's outermost atom lies at a depth of 0.0 Å for O, 0.0 Å for Zr and 1.9 Å for Ba", "hse06_gap_eV": 4.68, "r2scan_rvv10_gap_without_spin_orbit_coupling_eV": 3.74, "spin_orbit_coupling_included": true, "bare_ionisation_energy_eV": 6.45, "bare_electron_affinity_eV": 1.77}, "film": {"formula": "ZrSi2", "space_group": "Cmcm", "lattice_lengths_A": [3.682, 14.811, 3.664], "face": "(010)", "cells_in_the_ending": 1, "outer_planes_before_relaxing": "Zr, Si at 0.8 Å, Si at 2.3 Å", "on_the_relaxed_bare_face": "each element's outermost atom lies at a depth of 0.0 Å for Zr and 0.3 Å for Si", "note": "The lattice lengths are the unstrained crystal's, and the bare levels the strained film's.", "bare_work_function_eV": 3.44}, "fit": "5 cells of ZrSi₂(010) on 4 of BaZrO₃(100), with [201] along [010], in 70.4 Å² and 160 atoms; the film is strained by +2.4% and +1.9% in the plane and −1.3% along its normal", "values": {"electron_barrier_eV": 0.86, "hole_barrier_eV": 3.82, "work_of_separation_J_per_m2": 1.68, "shortest_distance_across_A": 2.15, "interface_dipole_eV": 0.81}, "standard_errors": {"work_of_separation_J_per_m2": 0.14, "electron_barrier_eV": 0.05, "hole_barrier_eV": 0.05, "interface_dipole_eV": 0.34, "shortest_distance_across_A": 0.2}, "definitions": {"electron_barrier_eV": "The substrate's conduction edge less the Fermi level.", "hole_barrier_eV": "The Fermi level less the substrate's valence edge.", "work_of_separation_J_per_m2": "The energy to part the interface into two relaxed slabs, with the film still strained.", "shortest_distance_across_A": "The shortest distance between an atom of the substrate and one of the film.", "interface_dipole_eV": "How far joining raises the film's levels against the substrate's, from where a common vacuum level puts them.", "standard_errors": "Rough allowances for tied endings, a field in a slab, charge in r²SCAN's bands or a semimetal's gap on the k-mesh. They aren't statistical, and leave out the method's own error."}, "search": ["the learned potential PET-MAD, with D3's dispersion, relaxed 48 placings of 6 pairs of endings, and has a work of separation of 1.70 J/m² for this one", "BaZrO₃ ends, before relaxing and in one cell of its face, in ZrO₂, BaO at 2.1 Å", "ZrSi₂ ends, before relaxing and in one cell of its face, in Zr, Si at 0.8 Å, Si at 2.3 Å"], "other_endings": ["in the same DFT with ZrSi₂ ending in Si, Zr at 0.8 Å, Si₂ at 2.9 Å, which ranks 0.14 J/m² behind: electron barrier 0.96 eV, hole barrier 3.72 eV, dipole +1.48 eV and work of separation 1.40 J/m², with a bare work function of 4.21 eV for ZrSi₂ and Si–O nearest across (its joined cell's furthest atom, of Si, moved 0.98 Å)", "in the same DFT with ZrSi₂ ending in Si₂, Zr at 2.1 Å, Si at 2.9 Å, which ranks 0.29 J/m² behind: electron barrier 1.41 eV, hole barrier 3.27 eV, dipole +2.24 eV and work of separation 1.40 J/m², with a bare work function of 5.42 eV for ZrSi₂ and Si–O nearest across (its joined cell's furthest atom, of O, moved 0.71 Å)", "another pair of endings ties with the first, in this ranking or in the potential's alone, so its values could have come first"], "bonding": "shortest distance across 2.15 Å (Zr–O, the film's atom first); contacts within 1.17 times their covalent radii and 0.7 Å of both atoms' shortest: Zr–O 9.9 per nm² at 2.15–2.52 Å, Si–Zr 5.7 per nm² at 2.86–3.19 Å, Zr–Zr 2.8 per nm² at 2.95–2.99 Å", "structure": {"cell_A": [[8.389, 0.0, 0.0], [0.0, 8.389, 0.0], [0.0, 0.0, 48.0]], "symbols": "Ba O Zr O O Ba O Zr O O Ba O Zr O O Ba O Zr O O Ba O Zr O O Ba O Zr O O Ba O Zr O O Ba O Zr O O Ba O Zr O O Ba O Zr O O Ba O Zr O O Ba O Zr O O Ba O Zr O O Ba O Zr O O Ba O Zr O O Ba O Zr O O Ba O Zr O O Ba O Zr O O Ba O Zr O O Ba O Zr O O Si Si Zr Si Si Zr Si Si Zr Si Si Zr Si Si Zr Si Si Zr Si Si Zr Si Si Zr Si Si Zr Si Si Zr Si Si Zr Si Si Zr Si Si Zr Si Si Zr Si Si Zr Si Si Zr Si Si Zr Si Si Zr Si Si Zr Si Si Zr", "substrate_atoms": 100, "positions_from_the_learned_potential_A": [[0.01, 0.0, 7.43], [2.09, 2.09, 7.28], [2.1, 2.1, 9.32], [8.39, 2.09, 9.34], [2.1, 8.39, 9.34], [0.0, 8.39, 11.49], [2.1, 2.1, 11.47], [2.1, 2.1, 13.56], [0.0, 2.1, 13.56], [2.1, 0.0, 13.56], [0.0, 0.0, 15.65], [2.1, 2.1, 15.65], [2.1, 2.1, 17.75], [0.0, 2.1, 17.75], [2.1, 0.0, 17.75], [0.0, 0.0, 19.85], [2.1, 2.1, 19.85], [2.07, 2.09, 21.91], [8.37, 2.12, 21.92], [2.06, 8.37, 21.97], [0.01, 8.39, 23.93], [1.87, 2.02, 24.06], [1.92, 1.83, 26.11], [8.14, 1.81, 26.29], [2.65, 8.28, 26.18], [0.01, 4.2, 7.43], [2.09, 6.29, 7.28], [2.1, 6.29, 9.32], [8.39, 6.29, 9.34], [2.1, 4.19, 9.34], [0.0, 4.19, 11.49], [2.1, 6.29, 11.47], [2.1, 6.29, 13.56], [0.0, 6.29, 13.56], [2.1, 4.19, 13.56], [0.0, 4.19, 15.65], [2.1, 6.29, 15.65], [2.1, 6.29, 17.75], [0.0, 6.29, 17.75], [2.1, 4.19, 17.75], [0.0, 4.19, 19.85], [2.1, 6.29, 19.85], [2.1, 6.28, 21.92], [0.02, 6.26, 21.88], [2.12, 4.18, 21.97], [0.0, 4.2, 24.09], [2.0, 6.2, 24.05], [2.44, 6.1, 26.07], [0.23, 6.62, 26.3], [2.07, 4.01, 26.24], [4.2, 0.0, 7.43], [6.28, 2.09, 7.28], [6.29, 2.1, 9.32], [4.19, 2.09, 9.34], [6.29, 8.39, 9.34], [4.19, 8.39, 11.49], [6.29, 2.1, 11.47], [6.29, 2.1, 13.56], [4.19, 2.1, 13.56], [6.29, 0.0, 13.56], [4.19, 0.0, 15.65], [6.29, 2.1, 15.65], [6.29, 2.1, 17.75], [4.19, 2.1, 17.75], [6.29, 0.0, 17.75], [4.19, 0.0, 19.85], [6.29, 2.1, 19.85], [6.29, 2.12, 21.92], [4.18, 2.07, 21.97], [6.33, 0.02, 21.98], [4.19, 0.01, 23.95], [6.32, 2.21, 24.06], [5.98, 2.33, 26.11], [4.03, 2.21, 25.82], [5.72, 0.11, 26.18], [4.2, 4.2, 7.43], [6.28, 6.29, 7.28], [6.29, 6.29, 9.32], [4.19, 6.29, 9.34], [6.29, 4.19, 9.34], [4.19, 4.19, 11.49], [6.29, 6.29, 11.47], [6.29, 6.29, 13.56], [4.19, 6.29, 13.56], [6.29, 4.19, 13.56], [4.19, 4.19, 15.65], [6.29, 6.29, 15.65], [6.29, 6.29, 17.75], [4.19, 6.29, 17.75], [6.29, 4.19, 17.75], [4.19, 4.19, 19.85], [6.29, 6.29, 19.85], [6.32, 6.3, 21.92], [4.21, 6.31, 22.0], [6.26, 4.21, 21.97], [4.18, 4.17, 23.91], [6.59, 6.37, 24.05], [6.44, 6.57, 26.09], [4.36, 6.18, 25.63], [6.31, 4.42, 26.26], [4.22, 4.23, 40.72], [5.07, 6.74, 40.72], [3.39, 5.9, 38.58], [5.91, 5.07, 37.86], [1.71, 5.07, 36.32], [4.23, 4.23, 35.55], [2.55, 3.39, 33.43], [3.39, 5.91, 33.43], [5.03, 6.75, 31.31], [4.22, 4.23, 30.53], [3.36, 6.05, 28.86], [2.53, 3.6, 28.43], [0.87, 2.55, 40.72], [1.71, 5.06, 40.72], [0.03, 4.23, 38.58], [2.55, 3.39, 37.86], [6.74, 3.39, 36.32], [0.87, 2.55, 35.55], [7.58, 1.71, 33.43], [0.03, 4.23, 33.43], [1.73, 5.11, 31.32], [0.92, 2.57, 30.61], [0.04, 4.23, 29.11], [7.74, 1.64, 28.46], [5.9, 0.88, 40.72], [6.75, 3.38, 40.72], [5.07, 2.55, 38.58], [7.58, 1.71, 37.86], [3.39, 1.71, 36.32], [5.9, 0.87, 35.55], [4.23, 0.03, 33.43], [5.07, 2.55, 33.43], [6.72, 3.36, 31.32], [5.88, 0.82, 30.51], [5.09, 2.42, 28.92], [4.21, 0.07, 27.88], [2.55, 7.59, 40.72], [3.39, 1.7, 40.72], [1.71, 0.87, 38.58], [4.23, 0.03, 37.86], [0.03, 0.03, 36.32], [2.55, 7.59, 35.55], [0.87, 6.74, 33.43], [1.71, 0.87, 33.43], [3.42, 1.71, 31.31], [2.57, 7.64, 30.47], [1.83, 1.0, 28.97], [0.68, 6.82, 28.42], [7.58, 5.91, 40.72], [0.03, 0.02, 40.72], [6.74, 7.58, 38.58], [0.87, 6.75, 37.86], [5.07, 6.74, 36.32], [7.58, 5.91, 35.55], [5.9, 5.07, 33.43], [6.75, 7.58, 33.43], [0.04, 0.04, 31.33], [7.54, 5.9, 30.6], [6.58, 7.48, 28.97], [5.93, 4.86, 28.46]], "relaxed_positions_A": [[0.01, 0.0, 7.43], [2.09, 2.09, 7.28], [2.1, 2.1, 9.32], [8.39, 2.09, 9.34], [2.1, 8.39, 9.34], [0.0, 8.39, 11.49], [2.1, 2.1, 11.47], [2.1, 2.1, 13.56], [0.0, 2.1, 13.56], [2.1, 0.0, 13.56], [0.0, 0.0, 15.65], [2.1, 2.1, 15.65], [2.1, 2.1, 17.75], [0.0, 2.1, 17.75], [2.1, 0.0, 17.75], [0.0, 0.0, 19.85], [2.1, 2.1, 19.85], [2.07, 2.08, 21.95], [8.37, 2.11, 21.93], [2.06, 8.37, 21.96], [0.03, 8.39, 23.98], [1.96, 2.03, 24.08], [1.9, 1.84, 26.22], [8.14, 1.94, 26.26], [2.44, 8.21, 26.25], [0.01, 4.2, 7.43], [2.09, 6.29, 7.28], [2.1, 6.29, 9.32], [8.39, 6.29, 9.34], [2.1, 4.19, 9.34], [0.0, 4.19, 11.49], [2.1, 6.29, 11.47], [2.1, 6.29, 13.56], [0.0, 6.29, 13.56], [2.1, 4.19, 13.56], [0.0, 4.19, 15.65], [2.1, 6.29, 15.65], [2.1, 6.29, 17.75], [0.0, 6.29, 17.75], [2.1, 4.19, 17.75], [0.0, 4.19, 19.85], [2.1, 6.29, 19.85], [2.08, 6.27, 21.94], [0.01, 6.27, 21.8], [2.12, 4.17, 21.94], [0.03, 4.19, 24.15], [1.94, 6.16, 24.03], [2.46, 6.1, 26.07], [0.17, 6.57, 26.26], [2.16, 4.01, 26.23], [4.2, 0.0, 7.43], [6.28, 2.09, 7.28], [6.29, 2.1, 9.32], [4.19, 2.09, 9.34], [6.29, 8.39, 9.34], [4.19, 8.39, 11.49], [6.29, 2.1, 11.47], [6.29, 2.1, 13.56], [4.19, 2.1, 13.56], [6.29, 0.0, 13.56], [4.19, 0.0, 15.65], [6.29, 2.1, 15.65], [6.29, 2.1, 17.75], [4.19, 2.1, 17.75], [6.29, 0.0, 17.75], [4.19, 0.0, 19.85], [6.29, 2.1, 19.85], [6.29, 2.11, 21.95], [4.18, 2.07, 21.93], [6.31, 0.01, 21.97], [4.16, 0.05, 23.98], [6.26, 2.22, 24.06], [6.04, 2.38, 26.14], [4.05, 1.97, 26.14], [5.78, 0.08, 26.13], [4.2, 4.2, 7.43], [6.28, 6.29, 7.28], [6.29, 6.29, 9.32], [4.19, 6.29, 9.34], [6.29, 4.19, 9.34], [4.19, 4.19, 11.49], [6.29, 6.29, 11.47], [6.29, 6.29, 13.56], [4.19, 6.29, 13.56], [6.29, 4.19, 13.56], [4.19, 4.19, 15.65], [6.29, 6.29, 15.65], [6.29, 6.29, 17.75], [4.19, 6.29, 17.75], [6.29, 4.19, 17.75], [4.19, 4.19, 19.85], [6.29, 6.29, 19.85], [6.32, 6.29, 21.94], [4.21, 6.3, 22.0], [6.26, 4.2, 21.94], [4.15, 4.12, 23.93], [6.67, 6.34, 24.0], [6.39, 6.53, 26.02], [4.34, 6.21, 25.42], [6.25, 4.43, 26.24], [4.25, 4.41, 40.76], [5.1, 6.91, 40.76], [3.42, 6.08, 38.62], [5.94, 5.24, 37.9], [1.74, 5.24, 36.35], [4.26, 4.41, 35.58], [2.58, 3.57, 33.46], [3.42, 6.08, 33.47], [5.07, 6.93, 31.34], [4.23, 4.43, 30.56], [3.42, 6.17, 28.84], [2.59, 3.7, 28.46], [0.9, 2.73, 40.76], [1.74, 5.23, 40.76], [0.06, 4.4, 38.62], [2.58, 3.57, 37.9], [6.77, 3.57, 36.35], [0.9, 2.73, 35.58], [7.61, 1.89, 33.46], [0.06, 4.41, 33.47], [1.73, 5.28, 31.35], [0.94, 2.74, 30.61], [0.08, 4.4, 29.06], [7.76, 1.79, 28.49], [5.93, 1.05, 40.76], [6.78, 3.56, 40.76], [5.1, 2.72, 38.62], [7.61, 1.89, 37.9], [3.42, 1.89, 36.35], [5.93, 1.05, 35.58], [4.26, 0.21, 33.46], [5.1, 2.73, 33.47], [6.77, 3.54, 31.36], [5.94, 1.01, 30.55], [5.14, 2.63, 29.01], [4.32, 0.31, 27.85], [2.58, 7.76, 40.76], [3.42, 1.88, 40.76], [1.74, 1.05, 38.62], [4.26, 0.21, 37.9], [0.06, 0.21, 36.35], [2.58, 7.76, 35.58], [0.9, 6.92, 33.46], [1.74, 1.05, 33.47], [3.45, 1.88, 31.35], [2.61, 7.78, 30.41], [1.84, 1.14, 29.0], [0.7, 7.01, 28.3], [7.61, 6.09, 40.76], [0.06, 0.2, 40.76], [6.77, 7.76, 38.62], [0.9, 6.92, 37.9], [5.1, 6.92, 36.35], [7.61, 6.08, 35.58], [5.93, 5.24, 33.46], [6.78, 7.76, 33.47], [0.07, 0.2, 31.36], [7.58, 6.08, 30.57], [6.66, 7.7, 28.98], [5.91, 5.07, 28.54]], "largest_force_eV_per_A": 0.039}, "run_times": ["structure search with the learned potential PET-MAD and D3 (160 atoms): 434 s on 16 vCPUs (AMD EPYC).", "r²SCAN+rVV10 potentials and edges of a bulk crystal in our DFT code (5 atoms): 5 s on 16 vCPUs (AMD EPYC).", "HSE06 band edges of a bulk crystal in our DFT code (5 atoms): 5 s on 16 vCPUs (AMD EPYC).", "r²SCAN+rVV10 relaxation of a slab in our DFT code, 2 runs (160 atoms): 1,617 to 2,420 s each on 16 vCPUs (Intel Xeon).", "r²SCAN+rVV10 single point of a slab in our DFT code, 7 runs (60 to 160 atoms): 27 to 567 s each on 16 vCPUs (Intel Xeon).", "r²SCAN+rVV10 relaxation of a slab in our DFT code, 5 runs (60 to 160 atoms): 37 to 776 s each on 16 vCPUs (AMD EPYC, Intel Xeon)."]}